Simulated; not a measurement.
{"material": "amorphous Ge₁₉S₈₁", "family": "chalcogenide glasses", "design": {"Ge": 19, "As": 0, "Sb": 0, "Si": 0, "Ga": 0, "chalcogens": {"S": 100}}, "nominal_atomic_percent": {"Ge": 19, "S": 81.0}, "method": "One small cell of this glass, which a learned potential quenched from the melt. r²SCAN-D3 in the DFT code relaxed the atoms without spin, in a cell whose volume the potential had set, and HSE06 was run on the result. A gap lies between a cell's highest filled and lowest empty levels at Γ. The gap without tail states leaves about four orbitals per hundred atoms out of each band. The formation energy is from the elements' crystals, with no correction. The quench is many orders of magnitude faster than any real melt's, and the glass has no hydrogen or pores, so a deposited film may be denser or lighter. This composition may crystallise or unmix when it is really melted. In tests r²SCAN-D3 lowered the potential's resting cells by 20 to 75 meV/atom, so the potential's structures are approximate.", "check_against_measurements": "None of these values has been checked against measurements.", "atoms_in_the_cell": {"Ge": 15, "S": 64}, "shows_crystalline_order": false, "formation_energy_ev_per_atom": -0.111, "r2scan_gap_ev": 1.97, "r2scan_gap_without_tail_states_ev": 2.454, "hse06_gap_ev": 2.678, "hse06_gap_without_tail_states_ev": 3.219, "relaxation": {"converged": true, "steps": 28, "energy_change_ev": -3.276, "largest_force_left_ev_per_angstrom": 0.053}, "structure_from_the_learned_potential": {"cubic_cell_side_angstrom": 13.239, "positions_angstrom": {"Ge": [[0.045, 7.757, 4.003], [11.629, 2.625, 13.069], [3.499, 11.055, 11.916], [1.1, 1.111, 4.546], [11.156, 4.596, 1.998], [9.581, 1.472, 7.16], [3.836, 5.139, 10.553], [12.174, 10.45, 2.854], [2.314, 8.069, 11.09], [12.55, 13.2, 1.882], [7.583, 4.012, 6.105], [6.174, 11.577, 0.952], [6.846, 5.416, 2.02], [11.872, 2.609, 9.481], [9.65, 12.533, 9.076]], "S": [[2.258, 6.006, 11.87], [6.656, 3.222, 2.493], [4.515, 7.667, 2.512], [11.519, 10.265, 5.022], [8.426, 1.166, 9.05], [6.726, 4.159, 11.832], [6.158, 12.301, 10.671], [3.387, 2.912, 2.906], [5.789, 2.593, 10.913], [1.762, 8.075, 8.9], [11.811, 4.834, 4.149], [6.74, 10.984, 9.186], [8.432, 5.778, 0.449], [0.757, 9.196, 12.25], [6.931, 9.699, 13.235], [8.689, 5.449, 4.754], [6.654, 7.297, 7.742], [0.252, 4.16, 9.81], [12.757, 0.519, 9.499], [4.892, 2.78, 1.518], [6.442, 11.288, 3.159], [3.486, 6.432, 3.816], [1.769, 9.094, 4.538], [13.153, 5.446, 8.221], [3.974, 11.835, 0.716], [8.061, 4.374, 8.279], [3.026, 7.668, 5.35], [7.166, 6.551, 3.925], [0.802, 11.644, 2.49], [12.365, 1.44, 3.55], [8.69, 10.609, 9.7], [1.55, 2.884, 5.839], [7.375, 0.214, 0.435], [12.495, 8.416, 2.029], [3.773, 2.976, 11.145], [9.992, 6.472, 1.568], [8.254, 1.986, 5.449], [11.197, 2.988, 7.374], [4.703, 3.681, 7.702], [10.437, 2.891, 11.176], [4.138, 12.493, 10.335], [8.304, 6.432, 8.198], [5.359, 4.176, 5.823], [10.786, 11.826, 1.709], [1.73, 1.924, 7.663], [11.6, 8.217, 5.406], [11.363, 12.643, 10.524], [0.991, 12.544, 5.877], [0.489, 5.566, 3.964], [1.268, 11.134, 11.742], [7.927, 9.851, 3.214], [13.073, 0.907, 13.173], [5.039, 6.338, 1.06], [10.065, 2.717, 1.45], [8.503, 9.418, 1.304], [2.743, 0.937, 3.025], [2.315, 0.016, 7.304], [13.088, 7.31, 8.998], [5.917, 5.892, 11.011], [12.795, 4.447, 0.476], [10.344, 12.617, 6.951], [9.101, 12.865, 12.934], [4.307, 9.014, 11.476], [3.559, 5.287, 8.31]]}}, "structure_relaxed_by_dft": {"cubic_cell_side_angstrom": 13.239, "positions_angstrom": {"Ge": [[13.119, 7.538, 4.396], [11.658, 2.666, 0.084], [3.404, 11.023, 11.81], [1.352, 1.103, 4.56], [11.019, 4.667, 2.118], [9.383, 1.569, 7.377], [4.016, 5.112, 10.531], [12.305, 10.377, 3.046], [2.232, 8.026, 11.042], [12.581, 13.154, 2.1], [7.358, 4.284, 6.011], [6.005, 11.577, 0.956], [6.597, 5.659, 1.884], [11.933, 2.629, 9.626], [9.728, 12.359, 8.931]], "S": [[2.342, 5.937, 11.762], [6.318, 3.474, 2.419], [4.268, 7.856, 2.246], [11.999, 10.157, 5.302], [8.202, 0.755, 9.09], [6.774, 3.767, 11.839], [6.233, 12.052, 11.037], [2.947, 2.992, 2.157], [5.849, 2.512, 10.546], [1.52, 8.205, 8.931], [11.488, 4.765, 4.336], [7.609, 9.461, 8.64], [8.336, 5.991, 0.468], [0.881, 9.144, 12.434], [6.982, 9.586, 0.602], [8.367, 5.546, 4.448], [8.258, 8.304, 7.069], [0.552, 3.897, 9.451], [12.726, 0.507, 9.552], [4.704, 2.977, 1.181], [6.552, 12.174, 3.052], [3.035, 6.473, 3.276], [1.62, 8.609, 5.325], [13.236, 5.386, 8.115], [3.796, 11.512, 0.707], [7.585, 5.179, 8.074], [3.007, 7.043, 5.2], [6.843, 6.796, 3.79], [0.874, 11.593, 2.539], [12.525, 1.393, 3.775], [9.288, 10.242, 9.544], [1.716, 2.739, 6.062], [6.857, 0.044, 12.825], [12.703, 8.316, 2.318], [3.846, 2.91, 10.931], [9.902, 6.577, 1.63], [8.224, 2.234, 5.609], [10.762, 3.256, 7.826], [4.561, 3.802, 7.618], [10.616, 3.025, 11.378], [4.357, 12.577, 10.496], [9.085, 6.558, 7.809], [5.118, 4.157, 5.705], [10.817, 11.773, 2.121], [1.947, 1.523, 7.745], [11.277, 8.22, 5.45], [11.303, 12.648, 10.533], [1.708, 12.403, 5.648], [0.218, 5.331, 4.305], [1.183, 10.985, 11.542], [7.137, 10.27, 3.698], [12.893, 0.804, 0.073], [4.883, 6.598, 0.775], [9.948, 2.79, 1.526], [8.336, 9.711, 2.175], [2.89, 1.038, 2.948], [3.041, 13.227, 7.006], [12.971, 7.163, 9.069], [6.157, 5.622, 11.098], [12.854, 4.399, 0.872], [10.416, 12.884, 6.876], [8.789, 13.1, 12.821], [4.217, 9.052, 11.139], [3.731, 5.611, 8.368]]}}, "run_times": ["a learned potential's quench at 0.5 K/ps in LAMMPS, 4 melts to a run, 4 runs (400 atoms): 5,924 to 6,068 s each on 4 vCPUs (AMD EPYC).", "a learned potential's quench of 6 small cells in LAMMPS (79 atoms): 256 s on 4 vCPUs (AMD EPYC).", "r²SCAN-D3 relaxation, 6 runs (79 atoms): 80 to 220 s each on 16 vCPUs (AMD EPYC, Intel Xeon).", "r²SCAN-D3 single point, 6 runs (79 atoms): 7 to 14 s each on 16 vCPUs (AMD EPYC, Intel Xeon).", "HSE06 single point, 6 runs (79 atoms): 17 to 68 s each on 16 vCPUs (AMD EPYC, Intel Xeon)."]}